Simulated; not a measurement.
{"reaction": "CuCl + AlH(CH3)2 → CuH + Al(CH3)2Cl", "what": "Exchange of ligands in the gas: Cl on Cu changes places with H on the Al of AlH(CH3)2.", "about": "One reaction of two uncharged molecules in the gas. The first is a precursor for atomic layer or chemical vapour deposition, a fragment of one or the product of its earlier exchanges, and the other a co-reactant, etchant, by-product or radical that it may meet. Such reactions run where doses overlap, and are only analogues of those on a surface. The reaction was listed by rule, so the same pair may react faster in another way, and its molecules may never have been made. Each is taken as a monomer, though some, such as BH3 and many of Al's, dimerise. Formulas show which atoms are joined, and no multiple bonds.", "method": {"program": "PySCF 2.15.1, in Gaussian basis sets with density fitting. Elements beyond Kr have scalar-relativistic core potentials, and lighter ones no relativity.", "search": "The learned potential OrbMol-v2 searched each molecule's shapes, conformers and spins. It sought the path from random guesses with the bonds half made, and by drawing the free molecules together, and followed each saddle down on both sides. Isomers of one complex are taken to interconvert freely.", "structures": "The lowest few forms of each molecule and the lowest path's saddles were relaxed in ωB97X-D3(BJ), in def2-TZVP with def2-SVP on C and H. So were that path's intermediates, and the reactants' complex and the deepest one where the potential binds them by over 34 kJ/mol, in one whole spin. That functional also gave the harmonic vibrations (by finite differences), the dipoles, the Mayer bond orders and the Hirshfeld charges, whose free atoms are spherical, spin-restricted Hartree–Fock ones.", "energies": "Single points on those structures in def2-TZVPD, with no counterpoise correction. ωB97M-V is the main method, and each molecule has the spin that is lowest in it. Open shells are unrestricted, and so is a singlet saddle, pair's complex or molecule with a partly filled d shell, where ωB97X-D3(BJ) finds that lower. Those states were tested for stability only in that functional, from which the others start. The d⁰ molecules of Cr, Ru and Os were tested too, unless a doubt says otherwise, but are taken as open shells only where all four functionals prefer that by 8 kJ/mol or more, since exact exchange favours it. Other singlet molecules are restricted and untested. r²SCAN has no exact exchange, and usually puts barriers too low. Spin–orbit coupling is left out, but for the levels of free O, OH and halogen atoms, which are from separate first-order PBE0 runs in our DFT code.", "CCSD(T)": "On restricted Hartree–Fock orbitals with a frozen core, in def2-TZVPP, plus MP2's change on going to def2-QZVPP. It isn't extrapolated to a complete basis. Transition metals' outer s and p shells, and the d shells of Ga to Br and In to I, are correlated in these valence bases with no counterpoise correction, which overbinds their saddles and complexes (by up to 26 kJ/mol, or 39%, in a few tests in MP2).", "thermal_terms": "Ideal gases at 1 bar, of rigid rotors with unscaled harmonic vibrations, each in one conformer. The entropy of modes under about 100 cm⁻¹ is damped by Grimme's formula. All the methods share these terms.", "rates": "Transition-state theory from the free reactants over each saddle, with Eckart's tunnelling. That is in series with their meeting, as hard spheres 5 Å across, and with the products' parting, by detailed balance with such a meeting (or for a single product, with its falling apart at kT/h). They're forward rates, in the limit of high pressure, with any complex in a steady state. An error of 10 kJ/mol changes one eightfold at 300 °C. The shared entropies' error can be tenfold too, and isn't in the spread."}, "known_errors": ["Against measurements on small molecules, ωB97M-V missed three of our five marks. Its reaction enthalpies are off by 7 kJ/mol on average (8%) in 27 cases with no transition metal, which passed, and by 20 (24%) in 14 with one, which missed. Its 16 rates of abstraction are off threefold on average, which passed. Its 12 other rates are off twentyfold, and their changes between like cases by 106%, which missed. The worst are its only two of transition metals: Ti(NMe2)4 with NH3 is ten million times too slow, for no known reason, and Fe(CO)4 with H2, which changes spin, 20,000 times too fast. Its 20 activation energies are off by 7 kJ/mol (42%), which missed. In that order CCSD(T), which lacks that Ti case, is off by 6%, 16%, elevenfold, eightfold and 21%. Four more cases have no calculated rate. Nearly all the rates are of silanes and germanes, and none is of Mo, W, Ru, Rh or Ir, nor of an exchange between centres, a silylation, an addition to an oxo or a transfer of O.", "In 47 random cases with a rate, most of them small, a separate search from other random starts gave one over ten times higher in 1 (2%), by 300,000 times, and over ten times lower in 2.", "DFT refines only the potential's lowest saddle for a stage, unless that fails. "], "molecules": {"CuCl": {"spin": "singlet", "reacting_bonds": ["Cu–Cl 2.08 Å, order 0.94"], "charges_e": ["Cu +0.42"], "dipole_D": 5.57, "symmetry_number": 1}, "AlH(CH3)2": {"spin": "singlet", "reacting_bonds": ["Al–H 1.59 Å, order 0.94"], "charges_e": ["Al +0.55"], "dipole_D": 0.75, "symmetry_number": 2}, "CuH": {"spin": "singlet", "reacting_bonds": ["Cu–H 1.49 Å, order 1.02"], "charges_e": ["Cu +0.20"], "dipole_D": 3.02, "symmetry_number": 1}, "Al(CH3)2Cl": {"spin": "singlet", "reacting_bonds": ["Al–Cl 2.11 Å, order 1.14"], "charges_e": ["Al +0.58"], "dipole_D": 2.18, "symmetry_number": 2}}, "reaction_enthalpy_at_298_K_kJ_mol": {"ωB97M-V": -52.1, "PW6B95-D3(BJ)": -53.3, "PBE0-D3(BJ)": -54.6, "r²SCAN-D4": -64.9, "CCSD(T)": -53.8, "range": "12.8 kJ/mol, 23% of their mean size", "signs": "agree"}, "of_which_zero_point_kJ_mol": -3.0, "reaction_entropy_at_298_K_J_mol_K": -9.0, "ωB97M-V_reaction_free_energy_at_1_bar_kJ_mol": {"100 °C": -48.7, "200 °C": -47.8, "300 °C": -46.9, "400 °C": -46.0}, "paths": [{"whole_spin": "singlet", "tries": 64, "path": "The lowest found. A lower one may exist.", "stages": [{"saddle_between": "the reactants' complex and an intermediate with both the old and the new bonds, by descents in DFT", "imaginary_mode_cm-1": "134i", "enthalpy_over_the_free_reactants_at_298_K_kJ_mol": {"ωB97M-V": -128.2, "PW6B95-D3(BJ)": -135.9, "PBE0-D3(BJ)": -133.6, "r²SCAN-D4": -142.5, "CCSD(T)": -142.9, "range": "14.7 kJ/mol, 11% of their mean size", "signs": "agree"}, "of_which_zero_point_kJ_mol": 4.3, "entropy_at_298_K_J_mol_K": -168.0, "parting": ["Cu–Cl 2.30 Å, order 0.52", "Al–H 1.63 Å, order 0.88"], "forming": ["Cu–H 2.40 Å, order 0.06", "Al–Cl 2.33 Å, order 0.58"], "other_bonds_between_the_two": ["Cu–Al 2.37 Å, order 0.22", "Cu–C 2.18 Å, order 0.39", "Cu–H 2.01 Å, order 0.12"], "charge_on_the_first_reactants_atoms_e": 0.2, "structure_Å": "Cu 0.00 0.00 0.00; Cl -1.65 1.29 -0.95; Al 0.27 0.84 -2.20; C 1.73 1.09 -0.75; H 1.82 2.17 -0.54; H 2.62 0.76 -1.31; H 1.90 0.60 0.25; C 0.47 2.00 -3.74; H 0.51 3.06 -3.44; H 1.41 1.79 -4.29; H -0.36 1.89 -4.45; H 0.08 -0.78 -2.27"}, {"no_barrier": "On the potential the free products can fall together into an intermediate with both the old and the new bonds with no barrier. ωB97X-D3(BJ) single points at 20 places on that approach, from +2 to -167 kJ/mol over those molecules in their lowest spins, show none over 4 kJ/mol, though one between two of them wouldn't show, and that functional and basis tend to bind more than ωB97M-V does."}], "lowest_complexes_found": [{"what": "an intermediate with both the old and the new bonds", "enthalpy_over_the_free_reactants_at_298_K_kJ_mol": {"ωB97M-V": -182.7, "PW6B95-D3(BJ)": -185.4, "PBE0-D3(BJ)": -188.6, "r²SCAN-D4": -201.8, "range": "19.1 kJ/mol, 10% of their mean size", "signs": "agree"}, "entropy_at_298_K_J_mol_K": -154.8, "parting": ["Cu–Cl 2.24 Å, order 0.55", "Al–H 1.86 Å, order 0.43"], "forming": ["Cu–H 1.60 Å, order 0.56", "Al–Cl 2.35 Å, order 0.58"], "other_bonds_between_the_two": ["Cu–Al 2.45 Å, order 0.32"], "charge_on_the_first_reactants_atoms_e": 0.16}, {"what": "the reactants' complex", "enthalpy_over_the_free_reactants_at_298_K_kJ_mol": {"ωB97M-V": -147.0, "PW6B95-D3(BJ)": -151.3, "PBE0-D3(BJ)": -153.1, "r²SCAN-D4": -170.1, "range": "23.1 kJ/mol, 15% of their mean size", "signs": "agree"}, "entropy_at_298_K_J_mol_K": -153.6, "parting": ["Cu–Cl 2.22 Å, order 0.59", "Al–H 1.58 Å, order 0.95"], "forming": ["Cu–H 3.38 Å, order 0.00", "Al–Cl 2.36 Å, order 0.57"], "other_bonds_between_the_two": ["Cu–Al 2.38 Å, order 0.27", "Cu–C 2.00 Å, order 0.68"], "charge_on_the_first_reactants_atoms_e": 0.18}]}], "rates": {"°C": [100, 200, 300, 400], "log10_rate_constant_cm3_per_molecule_and_s": {"ωB97M-V": [-9.4, -9.4, -9.3, -9.3], "PW6B95-D3(BJ)": [-9.4, -9.4, -9.3, -9.3], "PBE0-D3(BJ)": [-9.4, -9.4, -9.3, -9.3], "r²SCAN-D4": [-9.4, -9.4, -9.3, -9.3], "CCSD(T)": [-9.4, -9.4, -9.3, -9.3], "range": [0.0, 0.0, 0.0, 0.0]}, "ωB97M-V_log10_chance_per_collision": [0.0, 0.0, 0.0, 0.0], "ωB97M-V_limited_at_300_°C_by": "the reactants' meeting, so this is only a ceiling, and the need to line up can make the real rate far lower", "ωB97M-V_tunnelling_factor_at_the_highest_saddle": [1.0, 1.0, 1.0, 1.0]}, "doubts": ["Some of these results are doubtful; see the notes after them."], "notes_on_the_results": {"doubts": ["Its highest saddle lies below the free reactants in electronic energy, where transition-state theory overstates the rate. No barrier was sought on the way into the complex before it.", "At 100 °C and 1 bar a complex's free energy in ωB97M-V is 76 kJ/mol under both the free reactants' and the products'. So once collisions have cooled it the pair can be held there, and the products may come far more slowly than this rate, which counts only free reactants."]}, "run_times": ["search over shapes, conformers and spins, with the learned potential OrbMol-v2, 4 runs (2 to 10 atoms): 8 to 28 s each on 4 vCPUs (AMD EPYC).", "ωB97X-D3(BJ) relaxations and vibrations, and single points in four functionals, in PySCF, 2 runs (2 atoms): 14 to 22 s each on 16 vCPUs (AMD EPYC).", "ωB97X-D3(BJ) relaxations and vibrations, and single points in four functionals, in PySCF, 2 runs (10 atoms): 106 to 141 s each on 4 vCPUs (AMD EPYC).", "search for a reaction's path, with the learned potential OrbMol-v2 (12 atoms): 263 s on 16 vCPUs (AMD EPYC).", "ωB97X-D3(BJ) saddle search and vibrations, and single points in four functionals, in PySCF (12 atoms): 882 s on 8 vCPUs (AMD EPYC).", "ωB97X-D3(BJ) single points along a path, in PySCF (12 atoms): 260 s on 8 vCPUs (AMD EPYC).", "ωB97X-D3(BJ) relaxation of a complex, its vibrations, and single points in four functionals, in PySCF, 2 runs (12 atoms): 506 to 518 s each on 8 vCPUs (AMD EPYC).", "CCSD(T) in a triple-zeta basis, and MP2 in that and a quadruple-zeta one, in PySCF (12 atoms): 891 s on 16 vCPUs (AMD EPYC).", "CCSD(T) in a triple-zeta basis, and MP2 in that and a quadruple-zeta one, in PySCF, 3 runs (2 to 10 atoms): 11 to 158 s each on 4 vCPUs (AMD EPYC).", "CCSD(T) in a triple-zeta basis, and MP2 in that and a quadruple-zeta one, in PySCF (10 atoms): 167 s on 8 vCPUs (AMD EPYC)."]}